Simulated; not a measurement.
{"material": "amorphous Al₄₉Y₄₂Si₉ oxide", "family": "silicate, aluminate and oxynitride glasses", "design": {"Al": 49, "Mg": 0, "Sr": 0, "La": 0, "Y": 42, "Sc": 0, "Ta": 0, "Ti": 0, "nitrogen": 0}, "nominal_atomic_percent": {"Al": 19.25, "Y": 16.5, "Si": 3.54, "O": 60.71}, "method": "One small cell of this glass, which a learned potential quenched from the melt. r²SCAN in the DFT code relaxed the atoms without spin, in a cell whose volume the potential had set, and HSE06 was run on the result. A gap lies between a cell's highest filled and lowest empty levels at Γ, so tail and defect states count. The formation energy is from the elements' crystals and O₂ and N₂ molecules, with no correction. The quench is many orders of magnitude faster than any real melt's, and the glass has no hydrogen or pores, so a deposited film may be denser or lighter. This composition may crystallise or unmix when it is really melted.", "check_against_measurements": "None of these values has been checked against measurements.", "atoms_in_the_cell": {"Al": 16, "O": 49, "Si": 2, "Y": 14}, "shows_crystalline_order": false, "formation_energy_ev_per_atom": -3.417, "r2scan_gap_ev": 4.244, "hse06_gap_ev": 5.258, "relaxation": {"converged": true, "steps": 7, "energy_change_ev": -0.057, "largest_force_left_ev_per_angstrom": 0.049}, "structure_from_the_learned_potential": {"cubic_cell_side_angstrom": 10.136, "positions_angstrom": {"Al": [[9.235, 2.317, 8.908], [5.064, 1.365, 6.062], [2.21, 8.189, 5.078], [2.945, 8.596, 9.876], [2.838, 5.744, 8.552], [8.018, 8.004, 5.478], [1.43, 8.432, 2.041], [8.335, 8.927, 2.416], [5.085, 6.752, 4.726], [0.151, 5.976, 3.701], [7.549, 0.003, 7.847], [1.443, 2.87, 4.487], [7.149, 8.839, 0.106], [2.922, 5.277, 5.425], [7.838, 2.582, 6.125], [4.87, 0.947, 8.683]], "O": [[1.578, 6.494, 5.139], [8.605, 9.264, 6.63], [3.924, 1.713, 7.355], [8.07, 1.744, 7.69], [6.42, 0.325, 9.356], [8.514, 1.847, 4.72], [5.989, 7.711, 9.405], [1.977, 5.395, 10.05], [4.628, 5.566, 8.748], [5.801, 7.687, 3.381], [9.997, 6.717, 8.321], [10.023, 9.466, 2.304], [5.477, 5.809, 1.082], [3.75, 3.601, 1.879], [3.976, 8.323, 5.27], [6.525, 7.316, 6.171], [8.285, 4.225, 6.414], [2.13, 9.109, 3.552], [4.728, 1.137, 4.399], [10.061, 3.833, 8.63], [7.204, 5.32, 9.095], [7.073, 9.886, 1.644], [8.208, 9.066, 4.115], [8.008, 7.597, 1.269], [8.479, 9.258, 9.161], [3.746, 5.801, 3.813], [3.305, 8.1, 1.395], [2.775, 7.51, 8.47], [9.083, 6.663, 4.882], [3.869, 9.713, 8.984], [2.357, 2.075, 0.138], [3.0, 3.564, 4.875], [6.838, 3.318, 2.491], [1.012, 1.919, 5.893], [1.2, 9.108, 6.149], [5.886, 0.064, 6.981], [2.182, 4.773, 7.193], [1.311, 9.051, 0.241], [6.17, 5.213, 4.508], [9.148, 5.214, 2.328], [0.379, 1.095, 8.765], [4.322, 6.012, 6.265], [8.881, 2.252, 0.566], [0.787, 1.953, 3.075], [6.07, 2.833, 6.008], [4.892, 2.427, 9.782], [0.393, 4.316, 4.385], [1.083, 6.736, 2.369], [4.436, 1.087, 1.707]], "Si": [[5.896, 6.066, 9.68], [3.763, 2.327, 0.874]], "Y": [[3.259, 5.803, 1.713], [9.855, 5.542, 10.093], [8.971, 3.139, 3.011], [4.473, 9.461, 3.16], [4.74, 8.163, 7.378], [4.99, 3.372, 3.8], [10.068, 0.215, 4.762], [6.313, 5.054, 6.836], [0.62, 0.988, 0.917], [0.258, 8.865, 8.146], [7.041, 5.967, 2.604], [1.917, 2.465, 7.815], [10.09, 5.334, 6.66], [6.642, 1.748, 0.959]]}}, "structure_relaxed_by_dft": {"cubic_cell_side_angstrom": 10.136, "positions_angstrom": {"Al": [[9.241, 2.337, 8.915], [5.069, 1.356, 6.068], [2.21, 8.188, 5.08], [2.959, 8.578, 9.87], [2.864, 5.731, 8.534], [8.021, 8.012, 5.483], [1.433, 8.421, 2.035], [8.337, 8.925, 2.422], [5.08, 6.742, 4.719], [0.119, 5.969, 3.677], [7.554, 0.01, 7.872], [1.439, 2.884, 4.492], [7.159, 8.832, 0.111], [2.919, 5.281, 5.417], [7.846, 2.592, 6.134], [4.871, 0.937, 8.677]], "O": [[1.578, 6.498, 5.159], [8.605, 9.273, 6.645], [3.929, 1.721, 7.357], [8.068, 1.758, 7.714], [6.414, 0.317, 9.363], [8.517, 1.862, 4.724], [5.991, 7.704, 9.423], [1.983, 5.395, 10.028], [4.672, 5.557, 8.723], [5.822, 7.688, 3.395], [9.992, 6.74, 8.299], [10.024, 9.473, 2.305], [5.456, 5.8, 1.084], [3.747, 3.591, 1.873], [3.98, 8.327, 5.264], [6.54, 7.302, 6.189], [8.276, 4.237, 6.431], [2.137, 9.097, 3.541], [4.736, 1.125, 4.407], [10.052, 3.851, 8.623], [7.24, 5.325, 9.162], [7.082, 9.891, 1.644], [8.225, 9.074, 4.122], [8.014, 7.593, 1.276], [8.494, 9.27, 9.18], [3.735, 5.82, 3.812], [3.306, 8.072, 1.387], [2.798, 7.496, 8.453], [9.072, 6.665, 4.876], [3.861, 9.708, 8.963], [2.352, 2.076, 0.137], [2.997, 3.569, 4.867], [6.826, 3.321, 2.484], [1.0, 1.953, 5.906], [1.176, 9.107, 6.127], [5.886, 0.067, 7.003], [2.185, 4.758, 7.186], [1.32, 9.045, 0.235], [6.149, 5.206, 4.51], [9.13, 5.213, 2.331], [0.385, 1.117, 8.764], [4.312, 6.01, 6.262], [8.879, 2.237, 0.569], [0.784, 1.94, 3.09], [6.073, 2.827, 6.013], [4.887, 2.419, 9.787], [0.373, 4.313, 4.367], [1.079, 6.727, 2.359], [4.417, 1.074, 1.706]], "Si": [[5.907, 6.06, 9.693], [3.76, 2.321, 0.872]], "Y": [[3.238, 5.797, 1.725], [9.843, 5.582, 10.08], [8.968, 3.14, 3.001], [4.475, 9.444, 3.168], [4.741, 8.159, 7.377], [4.998, 3.357, 3.802], [10.079, 0.224, 4.73], [6.303, 5.054, 6.843], [0.627, 0.975, 0.904], [0.253, 8.882, 8.13], [7.024, 5.957, 2.6], [1.917, 2.487, 7.808], [10.097, 5.339, 6.646], [6.628, 1.75, 0.954]]}}, "run_times": ["a learned potential's quench at 7 K/ps in LAMMPS, 4 melts to a run, 4 runs (400 to 402 atoms): 2,863 to 3,077 s each on 4 vCPUs (AMD EPYC).", "a learned potential's quench of 6 small cells in LAMMPS (79 atoms): 157 s on 4 vCPUs (Intel Xeon).", "r²SCAN relaxation, 6 runs (79 to 81 atoms): 23 to 53 s each on 16 vCPUs (AMD EPYC, Intel Xeon).", "r²SCAN single point, 6 runs (79 to 81 atoms): 6 to 10 s each on 16 vCPUs (AMD EPYC, Intel Xeon).", "HSE06 single point, 6 runs (79 to 81 atoms): 14 to 29 s each on 16 vCPUs (AMD EPYC, Intel Xeon)."]}